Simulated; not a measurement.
{"reaction": "Mo(CO)5 + Si(NH2)4 → MoH(NHSi(NH2)3)(CO)5", "site": "Si(NH2)4 stands for an amino group. The surface is silicon nitride.", "fragment": "Mo(CO)5 is a fragment of the precursor Mo(CO)6, and the cost of making it is left out.", "what": "Oxidative addition. It breaks H–N, and makes Mo–H and Mo–N.", "about": "In area-selective deposition, unwanted growth often starts at a few sites or flaws of the surface that should stay bare. This is one first reaction at such a site, of a precursor, a fragment of one, an inhibitor, a co-reactant or a by-product. The second reactant is a small molecule that stands for one site of a surface, and its other groups only cap the bonds that would go on into the solid. It's free in the gas, so it lacks the solid's stiffness, crowding and neighbouring sites, and a cap that bends round and binds can set a value or a trend. Each molecule is taken as a monomer, though some dimerise, as many of Al's do. The entropies and rates are those of two free molecules, so they don't give a chance of sticking to a surface. The reaction was listed by rule, so the same pair may react faster in another way, and its molecules may never have been made. A complex may be held by a cap, and needn't be the lowest. Formulas show which atoms were joined at the start, and no multiple bonds.", "method": {"program": "PySCF 2.15.1, in Gaussian basis sets with density fitting. Elements beyond Kr have scalar-relativistic core potentials, and lighter ones no relativity.", "search": "The learned potential OrbMol-v2 searched each molecule's shapes, conformers and spins. It sought the path from random guesses with the bonds half made, and by drawing the free molecules together, and followed each saddle down on both sides. Isomers of one complex are taken to interconvert freely.", "structures": "The lowest few forms of each molecule and the lowest path's saddles were relaxed in ωB97X-D3(BJ), in def2-TZVP with def2-SVP on C and H. So were that path's intermediates, and the reactants' complex and the deepest one where the potential binds them by over 34 kJ/mol, in one whole spin. That functional also gave the harmonic vibrations (by finite differences), the dipoles, the Mayer bond orders and the Hirshfeld charges, whose free atoms are spherical, spin-restricted Hartree–Fock ones.", "energies": "Single points on those structures in def2-TZVPD, with no counterpoise correction. ωB97M-V is the main method, and each molecule has the spin that is lowest in it. Open shells are unrestricted, and so is a singlet saddle, pair's complex or molecule with a partly filled d shell, where ωB97X-D3(BJ) finds that lower. Those states were tested for stability only in that functional, from which the others start. The d⁰ molecules of Cr, Ru and Os were tested too, unless a doubt says otherwise, but are taken as open shells only where all four functionals prefer that by 8 kJ/mol or more, since exact exchange favours it. Other singlet molecules are restricted and untested. r²SCAN has no exact exchange, and usually puts barriers too low. Spin–orbit coupling is left out, but for the levels of free O, OH and halogen atoms, which are from separate first-order PBE0 runs in our DFT code.", "thermal_terms": "Ideal gases at 1 bar, of rigid rotors with unscaled harmonic vibrations, each in one conformer. The entropy of modes under about 100 cm⁻¹ is damped by Grimme's formula. All the methods share these terms.", "rates": "Transition-state theory from the free reactants over each saddle, with Eckart's tunnelling. That is in series with their meeting, as hard spheres 5 Å across, and with the products' parting, by detailed balance with such a meeting (or for a single product, with its falling apart at kT/h). They're forward rates, in the limit of high pressure, with any complex in a steady state. An error of 10 kJ/mol changes one eightfold at 300 °C. The shared entropies' error can be tenfold too, and isn't in the spread."}, "known_errors": ["Against measurements on small molecules, ωB97M-V missed three of our five marks. Its reaction enthalpies are off by 7 kJ/mol on average (8%) in 27 cases with no transition metal, which passed, and by 20 (24%) in 14 with one, which missed. Its 16 rates of abstraction are off threefold on average, which passed. Its 12 other rates are off twentyfold, and their changes between like cases by 106%, which missed. The worst are its only two of transition metals: Ti(NMe2)4 with NH3 is ten million times too slow, for no known reason, and Fe(CO)4 with H2, which changes spin, 20,000 times too fast. Its 20 activation energies are off by 7 kJ/mol (42%), which missed. In that order CCSD(T), which lacks that Ti case, is off by 6%, 16%, elevenfold, eightfold and 21%. Four more cases have no calculated rate. Nearly all the rates are of silanes and germanes, and none is of Mo, W, Ru, Rh or Ir, nor of an exchange between centres, a silylation, an addition to an oxo or a transfer of O.", "In 47 random cases with a rate, most of them small, a separate search from other random starts gave one over ten times higher in 1 (2%), by 300,000 times, and over ten times lower in 2.", "DFT refines only the potential's lowest saddle for a stage, unless that fails. ", "No site's model was checked against a measurement on a surface. So a small difference between two sites may be chance."], "molecules": {"Mo(CO)5": {"spin": "singlet", "charges_e": ["Mo +0.27"], "dipole_D": 2.78, "symmetry_number": 4}, "Si(NH2)4": {"spin": "singlet", "reacting_bonds": ["H–N 1.01 Å, order 0.95"], "dipole_D": 0.01, "symmetry_number": 4}, "MoH(NHSi(NH2)3)(CO)5": {"search": "This form is from a further search, which made its ligands change places. It's 31 kJ/mol under the first search's in ωB97M-V, from which the path was sought.", "spin": "singlet", "reacting_bonds": ["Mo–H 1.73 Å, order 0.67", "Mo–N 2.13 Å, order 0.74"], "charges_e": ["Mo +0.31"], "dipole_D": 1.09, "symmetry_number": 1}}, "the_parted_bond_in_the_product": "H–N 3.71 Å, order 0.03", "reaction_enthalpy_at_298_K_kJ_mol": {"ωB97M-V": 23.4, "PW6B95-D3(BJ)": 43.1, "PBE0-D3(BJ)": 42.2, "r²SCAN-D4": 37.6, "range": "19.7 kJ/mol, 54% of their mean size", "signs": "agree"}, "of_which_zero_point_kJ_mol": -7.2, "reaction_entropy_at_298_K_J_mol_K": -159.9, "ωB97M-V_reaction_free_energy_at_1_bar_kJ_mol": {"100 °C": 84.0, "200 °C": 101.0, "300 °C": 118.0, "400 °C": 134.9}, "paths": [{"whole_spin": "singlet", "tries": 300, "path": "The lowest found. A lower one may exist.", "stages": [{"saddle_between": "the reactants' complex and the product, by descents on the potential, whose saddle is like this one", "imaginary_mode_cm-1": "1019i", "enthalpy_over_the_free_reactants_at_298_K_kJ_mol": {"ωB97M-V": 89.9, "PW6B95-D3(BJ)": 99.9, "PBE0-D3(BJ)": 96.6, "r²SCAN-D4": 88.5, "range": "11.4 kJ/mol, 12% of their mean size", "signs": "agree"}, "of_which_zero_point_kJ_mol": -11.1, "entropy_at_298_K_J_mol_K": -160.4, "parting": ["H–N 1.73 Å, order 0.18"], "forming": ["Mo–H 1.69 Å, order 0.56", "Mo–N 2.21 Å, order 0.55"], "other_bonds_between_the_two": ["C–H 1.75 Å, order 0.18"], "charge_on_the_first_reactants_atoms_e": 0.19, "structure_Å": "Mo 0.00 0.00 0.00; C -1.91 -0.48 -0.56; O -2.97 -0.79 -0.86; C -0.21 -1.48 1.31; O -0.32 -2.32 2.08; C 0.01 1.62 -1.45; O 0.10 2.49 -2.16; C 0.79 -1.33 -1.36; O 1.23 -2.08 -2.09; C -0.72 1.29 1.44; O -1.19 1.92 2.27; N 4.25 2.04 1.24; H 4.76 2.64 1.86; H 4.70 1.99 0.33; Si 2.53 1.97 1.35; N 2.23 1.78 3.03; H 1.33 2.00 3.44; H 2.76 1.13 3.58; N 1.56 3.35 0.96; H 1.58 4.14 1.58; H 1.55 3.67 0.00; N 2.06 0.76 0.23; H 1.19 -0.45 1.11; H 2.80 0.12 -0.02"}], "lowest_complexes_found": [{"what": "the reactants' complex", "enthalpy_over_the_free_reactants_at_298_K_kJ_mol": {"ωB97M-V": -122.2, "PW6B95-D3(BJ)": -125.7, "PBE0-D3(BJ)": -129.8, "r²SCAN-D4": -129.2, "range": "7.6 kJ/mol, 6% of their mean size", "signs": "agree"}, "entropy_at_298_K_J_mol_K": -168.7, "parting": ["H–N 1.01 Å, order 0.92"], "forming": ["Mo–H 2.81 Å, order 0.03", "Mo–N 2.35 Å, order 0.36"], "charge_on_the_first_reactants_atoms_e": -0.19}]}], "rates": {"°C": [100, 200, 300, 400], "log10_rate_constant_cm3_per_molecule_and_s": {"ωB97M-V": [-27.2, -24.6, -22.8, -21.6], "PW6B95-D3(BJ)": [-28.6, -25.7, -23.7, -22.4], "PBE0-D3(BJ)": [-28.1, -25.3, -23.4, -22.1], "r²SCAN-D4": [-27.0, -24.4, -22.7, -21.5], "range": [1.6, 1.3, 1.0, 0.9]}, "ωB97M-V_log10_chance_per_collision": [-17.6, -15.1, -13.4, -12.1], "ωB97M-V_limited_at_300_°C_by": "a saddle", "ωB97M-V_tunnelling_factor_at_the_highest_saddle": [2.1, 1.6, 1.3, 1.2]}, "doubts": ["Some of these results are doubtful; see the notes after them."], "notes_on_the_results": {"doubts": ["The pair has a bound form at -122 kJ/mol in ωB97M-V, far under both the free reactants and the products. Unless only a cap holds that, the molecule may stay on the site instead, or react in another way.", "The product's values are for its lowest isomer, whose new ligands are 148° apart. The path may end in a higher isomer that has them side by side, and no way between the two was sought."]}, "run_times": ["search over shapes, conformers and spins, with the learned potential OrbMol-v2, 3 runs (11 to 24 atoms): 44 to 333 s each on 4 vCPUs (AMD EPYC).", "ωB97X-D3(BJ) relaxations and vibrations, and single points in four functionals, in PySCF, 2 runs (11 to 13 atoms): 249 to 1,636 s each on 8 vCPUs (AMD EPYC).", "ωB97X-D3(BJ) relaxations and vibrations, and single points in four functionals, in PySCF, 2 runs (24 atoms): 3,868 to 6,812 s each on 32 vCPUs (AMD EPYC).", "search for a reaction's path, with the learned potential OrbMol-v2, 3 runs (24 atoms): 637 to 1,089 s each on 16 vCPUs (AMD EPYC, Intel Xeon).", "ωB97X-D3(BJ) saddle search and vibrations, and single points in four functionals, in PySCF (24 atoms): 2,414 s on 32 vCPUs (AMD EPYC).", "ωB97X-D3(BJ) relaxation of a complex, its vibrations, and single points in four functionals, in PySCF (24 atoms): 2,875 s on 32 vCPUs (AMD EPYC).", "search for forms with the ligands in other places, with the learned potential OrbMol-v2 (24 atoms): 126 s on 4 vCPUs (AMD EPYC)."]}